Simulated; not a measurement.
{"formula": "RbCm(SO4)2", "space_group": "P2/c", "property": "magnetic ordering temperature, exchange couplings and magnons", "method": {"name": "r²SCAN fit to collinear orders' energies, with a classical Monte Carlo", "program": "The DFT code and UppASD 6.0.2", "known_error": "Our tests had too few crystals with such spins to give its error."}, "notes": ["These values belong to the calculated collinear order, which may well not be the real one, and another order would have others.", "The couplings are from the energies of collinear orders, with the relaxed crystal held. 15 runs were made, in cells of up to 48 atoms. The k-meshes have 12 to 24 points.", "The Curie–Weiss temperature is much rougher than an ordering temperature, and can have the wrong sign where couplings compete.", "With the same couplings, quantum spins S would have mean-field and Curie–Weiss temperatures (S + 1)/S times as large as these classical ones.", "The remaining notes are on the crystal's structure and ground state.", "Nearly all the compounds of Cm from which the hull is built are copies of like elements' compounds, so a missing competing phase is likelier than usual.", "The gap in r²SCAN is typically 20 to 30% too narrow, by our tests.", "With spin–orbit coupling a gap in r²SCAN is usually too narrow, so it needn't be nearer the real one than the gap without.", "r²SCAN can choose the wrong magnetic order, or give one to a crystal that really has none."], "caution": "Some of these results are doubtful; see the notes after them.", "structure": {"cell": {"a": 8.872, "b": 5.264, "c": 7.871, "beta": 95.44}, "sites": [["Rb", "2e", 0, 0.195, 0.25], ["Cm", "2f", 0.5, 0.1143, 0.25], ["S", "4g", 0.2776, 0.3131, 0.8426], ["O", "4g", 0.139, 0.3033, 0.9251], ["O", "4g", 0.2715, 0.1476, 0.689], ["O", "4g", 0.3145, 0.4227, 0.297], ["O", "4g", 0.4123, 0.2086, 0.9549]], "relaxed_in": "r²SCAN", "starting_structure": "a guess, made by putting other elements into another crystal's structure, with its cell estimated from like compounds, by learned potentials and a fit to DFT's volumes"}, "values": {"neel_temperature_K": null}, "ground_state": {"method": "r²SCAN", "program": "dft", "energy_above_hull_meV_per_atom": 0, "magnetic_order": "antiferromagnetic"}, "notes_on_the_results": {"notes": ["Because of the f moments of Cm, none of the figures below is given as a value.", "They are fitted to E = −Σ J e·e over pairs of unit vectors, so a positive J favours parallel spins. There are 5 couplings, out to 8.9 Å, which take in those of longer bonds. Of the couplings, 1 is too small to tell from none, and taken as none. The fit has no separate term for one bond within that reach, at 7.57 Å, so its coupling is either missing or taken in by others. The fit misses the energies by 0.00 meV per spin, where those energies span 1.1 meV per spin. The spins are Cm 7.0 μB, by the orders' net moments. Spin–orbit coupling is left out, and the functional describes the f moments of Cm badly, so what follows may be far from the truth.", "The chief couplings in meV, each with the first atom's number of such neighbours and how their spins lie: Cm–Cm −0.49 (2 at 4.12 Å, opposed), −0.07 (2 at 5.26 Å, parallel), −0.06 (2 at 5.66 Å, opposed), 0.00 (2 at 7.87 Å, parallel).", "All of one atom's couplings add up to: Cm +0.95 meV. In such a sum each counts as positive where it favours this order. In the model, parallel spins lie 1.1 meV per spin above this order, with the structure held.", "Cooled in UppASD, the model ends in a spiral or canted state, 0.03 meV per spin below this order. That gain is 5.9% of the cooled state's energy. In that state the Cm–Cm pairs at 5.26 Å that are parallel in this order have a mean cosine of −1.00, and the Cm–Cm pairs at 5.66 Å that are opposed in this order have a mean cosine of +1.00.", "In a classical Monte Carlo (UppASD) the cooled state orders at 0.54 K, against 3.9 K in mean field. That state isn't the collinear order that was calculated. In one direction its order has next to no stiffness, since its layers or chains are hardly coupled or since couplings cancel, and a lone layer or chain of such spins never quite orders. So the Monte Carlo's figure is only an estimate: the temperature at which the order spreads across the finite sample that was simulated, or across one of its layers. Whether and where the real crystal orders would depend on its anisotropy and on quantum fluctuations, which are left out. The Curie–Weiss temperature is −4.8 K for these classical spins."]}, "run_times": {"this_property": ["r²SCAN single point, 2 runs (24 atoms, 24 k-points, spin-polarised): 65 to 85 s each on 4 vCPUs (Intel Xeon).", "r²SCAN single point, 13 runs (48 atoms, spin-polarised): from 18 s (12 k-points) to 71 s (18 k-points) on 16 vCPUs, summing to 10 min.", "UppASD, classical Heisenberg Monte Carlo temperature scan with the model's ground state (2 spins and 8 couplings per cell, supercells of some thousands of spins): 47 s on 16 vCPUs (AMD EPYC).", "Together these used 3.1 vCPU-hours."]}}